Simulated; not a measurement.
{"formula": "BeS", "space_group": "P6_3mc", "property": "dielectric response", "method": {"name": "r²SCAN perturbation theory, at 0 K", "program": "dft", "known_error": "In our tests against measurements, in r²SCAN, electronic permittivities of main-group and closed-shell compounds were typically 4% too high (65 crystals), and static ones under 20 were 4% off (85, mostly measured at room temperature)."}, "notes": ["The indices and the reflectance, at normal incidence, hold well below the gap and above the vibrations, and the polarisability is by Clausius and Mossotti's relation. A single permittivity is a mean over directions, and the single index and the reflectance follow from the mean electronic permittivity. The principal indices are listed lowest first, and the birefringence is their spread.", "Tensors have x along a and y in the plane of a and b, and a Born tensor is that of the atom at its site's listed position, with a row for each direction of the field. An element's sites are numbered in the structure's order.", "The listed frequencies are harmonic, at Γ and transverse, with each degenerate set given once. Stability away from Γ wasn't calculated.", "The static permittivity is for a cell that keeps its shape, so it leaves out any part from a piezoelectric strain.", "The remaining notes are on the crystal's structure and ground state.", "The gap in r²SCAN is typically 20 to 30% too narrow, by our tests."], "structure": {"cell": {"a": 3.442, "c": 56.259}, "sites": [["Be", "2a", 0, 0, 0], ["Be", "2a", 0, 0, 0.1499], ["Be", "2a", 0, 0, 0.2999], ["Be", "2b", "1/3", "2/3", 0.05], ["Be", "2b", "1/3", "2/3", 0.1999], ["Be", "2b", "1/3", "2/3", 0.3498], ["Be", "2b", "1/3", "2/3", 0.45], ["Be", "2b", "1/3", "2/3", 0.6], ["Be", "2b", "1/3", "2/3", 0.7499], ["Be", "2b", "1/3", "2/3", 0.8999], ["S", "2a", 0, 0, 0.0375], ["S", "2a", 0, 0, 0.1874], ["S", "2a", 0, 0, 0.3373], ["S", "2b", "1/3", "2/3", 0.0875], ["S", "2b", "1/3", "2/3", 0.2374], ["S", "2b", "1/3", "2/3", 0.3873], ["S", "2b", "1/3", "2/3", 0.4875], ["S", "2b", "1/3", "2/3", 0.6374], ["S", "2b", "1/3", "2/3", 0.7874], ["S", "2b", "1/3", "2/3", 0.9375]], "relaxed_in": "r²SCAN", "starting_structure": "a guess, made by putting other elements into another crystal's structure, and relaxing or resizing it with learned potentials"}, "values": {"static_permittivity": 7.06, "electronic_permittivity": 4.94, "ionic_permittivity": 2.12, "refractive_index": 2.22, "principal_refractive_indices": [2.223, 2.223, 2.225], "birefringence": 0.003, "reflectance_below_the_gap": 0.144, "electronic_polarisability_Å3_per_formula_unit": 3.91, "static_permittivity_tensor": [[7.05, 0, 0], [0, 7.05, 0], [0, 0, 7.09]], "electronic_permittivity_tensor": [[4.94, 0, 0], [0, 4.94, 0], [0, 0, 4.95]], "born_charges_e": [{"site": "Be1", "mean": 1.67}, {"site": "Be2", "mean": 1.67}, {"site": "Be3", "mean": 1.67}, {"site": "Be4", "mean": 1.67}, {"site": "Be5", "mean": 1.67}, {"site": "Be6", "mean": 1.67}, {"site": "Be7", "mean": 1.65, "tensor": [[1.63, 0, 0], [0, 1.63, 0], [0, 0, 1.69]]}, {"site": "Be8", "mean": 1.67}, {"site": "Be9", "mean": 1.67}, {"site": "Be10", "mean": 1.65, "tensor": [[1.65, 0, 0], [0, 1.65, 0], [0, 0, 1.66]]}, {"site": "S1", "mean": -1.67}, {"site": "S2", "mean": -1.67}, {"site": "S3", "mean": -1.67}, {"site": "S4", "mean": -1.67}, {"site": "S5", "mean": -1.67}, {"site": "S6", "mean": -1.66, "tensor": [[-1.65, 0, 0], [0, -1.65, 0], [0, 0, -1.67]]}, {"site": "S7", "mean": -1.66}, {"site": "S8", "mean": -1.67}, {"site": "S9", "mean": -1.67}, {"site": "S10", "mean": -1.66, "tensor": [[-1.64, 0, 0], [0, -1.64, 0], [0, 0, -1.69]]}], "infrared_active_frequencies_cm-1": [59, 59, 108, 109, 112, 112, 143, 144, 163, 164, 170, 214, 215, 298, 300, 356, 357, 378, 537, 543, 543, 546, 547, 553, 553, 560, 561, 563, 564, 616, 623, 624, 640, 641, 657, 658, 669, 670], "permittivity_that_each_adds": [0.0, 0.0, 0.0, 0.0, 0.0, 0.0, 0.0, 0.0, 0.0, 0.0, 0.0, 0.0, 0.0, 0.0, 0.0, 0.0, 0.0, 0.0, 0.0, 0.0, 0.0, 0.0, 0.0, 0.0, 0.0, 0.0, 0.0, 0.71, 1.4, 0.0, 0.0, 0.0, 0.0, 0.0, 0.0, 0.0, 0.0, 0.0], "other_optical_frequencies_cm-1": [30, 30, 56, 57, 85, 86, 128, 128, 155, 156, 164, 165, 168, 169, 259, 260, 331, 332, 372, 373, 537, 543, 544, 545, 549, 550, 557, 557, 563, 563, 617, 619, 631, 632, 649, 650, 664, 665, 672, 673], "highest_polar_longitudinal_frequency_cm-1": 674}, "ground_state": {"method": "r²SCAN", "program": "dft", "energy_above_hull_meV_per_atom": 0, "magnetic_order": "none"}, "notes_on_the_results": {"notes": ["Of the 2.12 that the ions add to the mean permittivity, 1.40 comes from the vibration at 564 cm⁻¹ (kinetic energy 78% Be and 22% S) and 0.71 from that at 563 cm⁻¹ (78% Be and 22% S). The polar vibrations' mean frequency, weighted by what each adds and taken over inverse squares, is 564 cm⁻¹.", "The lowest optical vibration's kinetic energy is 78% S and 22% Be, and the highest one's 78% Be and 22% S."]}, "run_times": {"this_property": ["r²SCAN DFPT Γ-point phonons, permittivity and Born charges with their ground state (40 atoms, 49 k-points, further k-points of its own for the field's response): 3.8 min on 16 vCPUs (AMD EPYC)."]}}